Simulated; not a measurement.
{"film": "amorphous In–Ga–Zn oxide (In:Ga:Zn = 2:1:1)", "defect": "an added H₂ molecule", "series": "H₂ molecules in amorphous In–Ga–Zn oxide (In:Ga:Zn = 2:1:1), from site to site", "method": "Plane-wave PAW DFT in our DFT code, at the one k-point (¼, ¼, ¼) and at the film's own fixed lattice. r²SCAN found the structures, with the middle of a smooth cutoff at 330 eV in the searches and then at 540 eV. HSE06, DD-PBE0 and HISS are single points at those structures, at 510 eV. DD-PBE0 has 1/ε∞ = 0.267 of exact exchange, by the film's calculated ε∞, and HISS is a double range-separated hybrid. An even number of electrons was relaxed without spin, and then tested for a lower magnetic state in r²SCAN, but in the hybrids only at saddles with a narrow gap. \"HSE06, relaxed\" is no single point, but has each structure converged again in HSE06. At each charge DFT relaxed starting structures about the site, and for a full shell that stayed there a learned potential proposed more. The lowest form at the site was taken, which needn't be the lowest in the cell. Where hops were searched, it then settled, step by step, into any lower minimum that it reaches with its electrons kept, either over less than 0.2 eV or, if that minimum is no hop away, by a way no higher than its lowest hop. Values are for the settled form unless they say otherwise. Only intact H₂ was searched, and a split pair may lie lower. Its turning is treated as a harmonic vibration, which is crude in a wide void. A hop moves an O or H by over 1.5 Å to another site, or changes what an H is bonded to. It keeps any trapped electrons at every minimum and saddle on its way, and in r²SCAN has a barrier back of at least 0.15 eV. Its barrier is r²SCAN's highest saddle over the start, with no zero-point energy or correction for images. Where it has several, those within 0.1 eV of that one were tested too, and some lower ones, as where its prefactor is large. Its rate adds the waiting time over any of them that lengthens the wait by a quarter or more in some method. An untested one may still be the slowest. A rate is along that one way, and counts no time in any minimum but the start. A hop's end may fall further. A single hop may be undone, so these aren't the activation energies of diffusion. Climbing-image nudged elastic bands (NEBs) ran towards the likeliest neighbouring minima. A saddle was sought at each hump, and any that converged was relaxed down both sides, until saddles, or NEBs with no hump, joined the two ends, or a few rounds had run. The lowest hops found are given, with each sort of end in turn. Rates are from harmonic transition-state theory with quantum modes and no thermal expansion, times Skodje and Truhlar's tunnelling factor for a parabolic barrier. A prefactor is one saddle's rate divided by exp(−barrier/kT), so it includes the zero-point energy, which the barrier leaves out. Every method's rate has r²SCAN's prefactor, in which any other mode within 15 cm⁻¹ of zero counts as 15. The modes are the whole cell's, at the lower cutoff. Structures and charges are r²SCAN's. In, Ga and Zn count as bonded to O within 2.65, 2.35 and 2.5 Å, and to H within 2.45, 2.2 and 2.25. A bond to O is broken or made if it passes that by 0.15 Å on both sides. Coordinates are in Å from the O, the vacant site, the H or the middle of two H.", "film's_making": "The film is modelled by 8 cubic, periodic and stoichiometric cells of 171 atoms, with no surface and no hydrogen of their own. A learned potential cooled each from a melt, at 10 K/ps from 1,900 to 700 K, at no pressure. r²SCAN relaxed the cells to zero pressure, though a cube keeps a shear stress of about 1 GPa, and aged them: it put a vacancy (neutral, and +2) or a proton at each O, or a hydride beside each metal atom, relaxed, undid that and relaxed again, and kept any form that was over 0.04 eV lower with no O–O or metal–metal bond. A wider search can still find lower ones. A sputtered or ALD film isn't made so, and its structure may differ.", "known_errors": "At 34 sites r²SCAN's search was repeated with twice the effort and another seed. Of their 50 lowest barriers, 37 stayed within 0.05 eV. The rest moved by a median of 24%, and three several-fold, mostly as the defect began in another form. At the full cutoff and with opposite finite differences, 12 hops' r²SCAN prefactors moved by 0.08 of a decade (root mean square; 20%), but the harmonic approximation itself wasn't tested. Converged again in cells eight times as large, in r²SCAN at the lower cutoff, 61 barriers moved by 0.10 eV (root mean square; 12% of their mean), and most where the defect rearranges the film widely. Nine more had saddles whose filled level lay over r²SCAN's conduction edge or within 0.3 eV of it, and at least four of those ionised. Even with their electrons kept at the defect, the nine fell by 25% on average (17% in HSE06 at those structures), and two by over 75%. At the same structures, 31 r²SCAN barriers differed in VASP by 0.05 eV (root mean square; 6%). Against the RPA at the same structures, 36 barriers of defects with H were on average 12% lower in r²SCAN, and 7 to 8% in HSE06 and DD-PBE0, while HISS's scattered by 12%. For 24 of bare vacancies, the root mean square difference was 5% in HSE06 and DD-PBE0, 10% in r²SCAN and 14% in HISS.", "lab_check": "We found no measured barrier or rate that is known to be this defect's, so these values are unchecked. Models of films' anneals and transistors' drift that were built on like calculations have missed their tests against measurements.", "cell": {"atoms": "In36 Ga18 Zn18 O99", "side_Å": 13.0, "film's_density_g/cm³": 6.1}, "site": "cell 6, site 132, an O that was chosen beside its cell's widest void", "charges": [{"charge": "0", "start": {"hydrogen_is": "H₂", "hydrogen": [{"nearest_O_Å": 2.276, "other_H_Å": 0.752, "Bader_charge_e": 0.0}, {"nearest_O_Å": 2.073, "other_H_Å": 0.752, "Bader_charge_e": -0.02}]}, "search": "33 relaxations at neighbouring places, 37 NEBs and 52 saddles", "hops": [{"hop": "from H₂ to one H on metal and a hydroxyl", "saddles_on_the_way": 1, "H_moves_Å": [1.35, 0.84], "film's_change": {"furthest_move": "O by 1.51 Å", "move_over_0.5_Å": "3 O", "bonds_broken": "1 In–O and 1 Zn–O", "bonds_made": "2 Ga–O"}, "saddle": {"its_unstable_mode_moves_most": "H", "hydrogen": [{"nearest_O_Å": 2.219, "its_metals": "In at 2.09 Å (6 O), In at 2.45 Å (5 O)", "other_H_Å": 0.97, "Bader_charge_e": -0.4}, {"nearest_O_Å": 1.25, "next_O_Å": 2.69, "between_those_O_Å": 2.96, "nearest_O's_metals": "Ga at 1.91 Å (5 O), In at 2.23 Å (6 O), In at 2.27 Å (6 O)", "other_H_Å": 0.97, "Bader_charge_e": 0.39}], "atoms_within_3.5_Å_of_the_moving_H_xyz": "H 0.00 0.00 0.00; H -0.69 0.68 -0.03; O 0.93 -0.83 0.06; Ga 2.14 0.01 -1.16; O 0.77 0.68 -2.49; In -1.95 -0.25 1.85; In -1.14 1.65 -1.83; In -0.23 -2.73 -0.10; O 0.08 -0.54 2.79; In 2.03 -0.31 1.97; O -2.05 -1.91 0.65; O -0.81 -2.01 -2.09; O -2.81 0.31 -1.28; O -1.46 1.68 2.29; O -0.11 3.22 -0.76; O 1.77 1.83 2.12; Zn -2.59 -1.63 -1.29", "imaginary_wavenumber_cm⁻¹": 654}, "end": {"hydrogen_is": "one H on metal and a hydroxyl", "hydrogen": [{"nearest_O_Å": 2.667, "its_metals": "In at 1.81 Å (5 O)", "other_H_Å": 1.684, "Bader_charge_e": -0.44}, {"nearest_O_Å": 0.985, "next_O_Å": 2.62, "between_those_O_Å": 2.87, "nearest_O's_metals": "Ga at 1.96 Å (5 O), In at 2.35 Å (6 O), In at 2.36 Å (6 O)", "other_H_Å": 1.684, "Bader_charge_e": 0.57}]}, "end_over_the_start_eV": {"r²SCAN": 0.16, "HSE06": 0.07, "DD-PBE0": 0.06, "HISS": 0.03, "HSE06, relaxed": 0.06}, "barrier_eV": {"r²SCAN": 0.41, "HSE06": 0.44, "DD-PBE0": 0.45, "HISS": 0.56, "HSE06, relaxed": 0.44}, "barrier's_range_across_methods": {"eV": 0.16, "percent_of_their_mean": 34}, "zero-point_change_eV": -0.08, "rates": {"100 °C": {"prefactor_THz": 64.0, "log10_of_the_rate_per_second": {"r²SCAN": 8.3, "HSE06": 7.9, "DD-PBE0": 7.7, "HISS": 6.2, "HSE06, relaxed": 7.9}, "range_in_decades": 2.1, "H's_rate_over_D's": 2.9}, "250 °C": {"prefactor_THz": 27.0, "log10_of_the_rate_per_second": {"r²SCAN": 9.5, "HSE06": 9.2, "DD-PBE0": 9.1, "HISS": 8.0, "HSE06, relaxed": 9.2}, "range_in_decades": 1.5, "H's_rate_over_D's": 2.4}, "400 °C": {"prefactor_THz": 17.0, "log10_of_the_rate_per_second": {"r²SCAN": 10.2, "HSE06": 9.9, "DD-PBE0": 9.8, "HISS": 9.0, "HSE06, relaxed": 9.9}, "range_in_decades": 1.2, "H's_rate_over_D's": 2.1}}}, {"hop": "H₂ moves to another place", "saddles_on_the_way": 1, "H_moves_Å": [3.01, 4.23], "film's_change": {"furthest_move": "O by 0.21 Å"}, "saddle": {"its_unstable_mode_moves_most": "H", "hydrogen": [{"nearest_O_Å": 1.919, "other_H_Å": 0.751, "Bader_charge_e": 0.01}, {"nearest_O_Å": 1.896, "other_H_Å": 0.751, "Bader_charge_e": -0.03}], "atoms_within_3.5_Å_of_the_moving_H_xyz": "H 0.00 0.00 0.00; H -0.62 0.25 -0.34; O 0.95 -0.69 1.49; Ga -0.73 -0.44 2.20; O -1.12 0.93 -2.06; In 0.90 1.15 -2.07; O -2.34 -0.76 1.28; O 2.40 1.32 -0.63; O 1.85 -0.78 -2.03; O -1.35 1.35 2.23; In 2.51 0.76 1.40; In 1.11 -2.81 1.03; O 0.00 -3.27 -0.80; Ga 1.02 -2.43 -2.11", "imaginary_wavenumber_cm⁻¹": 286}, "end": {"hydrogen_is": "H₂", "hydrogen": [{"nearest_O_Å": 2.125, "other_H_Å": 0.748, "Bader_charge_e": 0.06}, {"nearest_O_Å": 2.248, "its_metals": "In at 2.35 Å (6 O)", "other_H_Å": 0.748, "Bader_charge_e": -0.07}]}, "end_over_the_start_eV": {"r²SCAN": 0.08, "HSE06": 0.11, "DD-PBE0": 0.11, "HISS": 0.14, "HSE06, relaxed": 0.11}, "barrier_eV": {"r²SCAN": 0.54, "HSE06": 0.55, "DD-PBE0": 0.55, "HISS": 0.57, "HSE06, relaxed": 0.55}, "barrier's_range_across_methods": {"eV": 0.03, "percent_of_their_mean": 5}, "zero-point_change_eV": 0.0, "rates": {"100 °C": {"prefactor_THz": 5.1, "log10_of_the_rate_per_second": {"r²SCAN": 5.4, "HSE06": 5.3, "DD-PBE0": 5.3, "HISS": 5.0, "HSE06, relaxed": 5.3}, "range_in_decades": 0.4, "H's_rate_over_D's": 1.3}, "250 °C": {"prefactor_THz": 5.4, "log10_of_the_rate_per_second": {"r²SCAN": 7.5, "HSE06": 7.5, "DD-PBE0": 7.4, "HISS": 7.2, "HSE06, relaxed": 7.4}, "range_in_decades": 0.3, "H's_rate_over_D's": 1.4}, "400 °C": {"prefactor_THz": 5.5, "log10_of_the_rate_per_second": {"r²SCAN": 8.7, "HSE06": 8.7, "DD-PBE0": 8.6, "HISS": 8.5, "HSE06, relaxed": 8.6}, "range_in_decades": 0.2, "H's_rate_over_D's": 1.4}}}, {"hop": "from H₂ to two hydroxyls", "saddles_on_the_way": 2, "H_moves_Å": [1.68, 0.88], "film's_change": {"furthest_move": "O by 1.08 Å", "move_over_0.5_Å": "4 O, 1 In and 1 Zn", "bonds_broken": "3 In–O and 1 Zn–O", "bonds_made": "2 Ga–O and 1 Zn–O"}, "saddle": {"its_unstable_mode_moves_most": "H", "hydrogen": [{"nearest_O_Å": 1.541, "its_metals": "In at 1.80 Å (4 O)", "other_H_Å": 2.335, "Bader_charge_e": -0.02}, {"nearest_O_Å": 0.977, "next_O_Å": 2.69, "between_those_O_Å": 2.9, "nearest_O's_metals": "Ga at 1.96 Å (5 O), In at 2.33 Å (6 O), In at 2.35 Å (6 O)", "other_H_Å": 2.335, "Bader_charge_e": 0.56}], "atoms_within_3.5_Å_of_the_moving_H_xyz": "H 0.00 0.00 0.00; O 0.50 1.45 0.09; In -0.99 -0.61 -1.38; H 0.53 -2.26 0.28; Ga -1.05 2.31 -0.45; O -1.01 -0.46 2.59; In 2.35 1.49 -0.71; O -2.05 1.26 -1.62; O 1.34 -1.50 -2.18; O 1.31 -2.84 0.39; O 2.20 -0.27 2.50; O -1.85 2.58 1.16; O -2.72 -1.90 -0.93; Ga 2.64 -2.06 -0.83; Ga 0.62 -0.06 3.42; O 3.38 -0.39 -0.74", "imaginary_wavenumber_cm⁻¹": 1028}, "end": {"hydrogen_is": "two hydroxyls", "hydrogen": [{"nearest_O_Å": 0.97, "next_O_Å": 2.53, "between_those_O_Å": 3.43, "nearest_O's_metals": "Ga at 1.93 Å (4 O), In at 2.09 Å (5 O)", "other_H_Å": 3.117, "Bader_charge_e": 0.6}, {"nearest_O_Å": 0.985, "next_O_Å": 2.62, "between_those_O_Å": 2.86, "nearest_O's_metals": "Ga at 1.98 Å (5 O), In at 2.32 Å (6 O), In at 2.37 Å (6 O)", "other_H_Å": 3.117, "Bader_charge_e": 0.54}], "trapped_electrons": {"of_the_highest_filled_level": "In with 3 O has 29% (and gains 0.96 e)"}}, "end_over_the_start_eV": {"r²SCAN": 0.3, "HSE06": 0.23, "DD-PBE0": 0.27, "HISS": 0.52, "HSE06, relaxed": 0.21}, "barrier_eV": {"r²SCAN": 1.37, "HSE06": 1.3, "DD-PBE0": 1.32, "HISS": 1.44, "HSE06, relaxed": 1.29}, "barrier's_range_across_methods": {"eV": 0.15, "percent_of_their_mean": 11}, "zero-point_change_eV": 0.01, "rates": {"100 °C": {"prefactor_THz": 91.0, "log10_of_the_rate_per_second": {"r²SCAN": -4.6, "HSE06": -3.6, "DD-PBE0": -3.9, "HISS": -5.5, "HSE06, relaxed": -3.5}, "range_in_decades": 2.0, "H's_rate_over_D's": 2.0}, "250 °C": {"prefactor_THz": 72.0, "log10_of_the_rate_per_second": {"r²SCAN": 0.7, "HSE06": 1.3, "DD-PBE0": 1.2, "HISS": 0.0, "HSE06, relaxed": 1.4}, "range_in_decades": 1.4, "H's_rate_over_D's": 1.7}, "400 °C": {"prefactor_THz": 65.0, "log10_of_the_rate_per_second": {"r²SCAN": 3.6, "HSE06": 4.1, "DD-PBE0": 3.9, "HISS": 3.0, "HSE06, relaxed": 4.2}, "range_in_decades": 1.1, "H's_rate_over_D's": 1.6}}, "notes": ["At the end, in r²SCAN, the highest filled level lies over the conduction edge or within 0.3 eV of it, so in a larger cell the band may take its electrons."]}]}], "note_on_the_runs": "A run of rough relaxations has up to four, with the time of all and the steps of the longest.", "run_times": ["rough r²SCAN relaxations of a search, in our DFT code, 9 runs (173 atoms): 135 to 634 s each on 8 vCPUs (AMD EPYC).", "rough r²SCAN bands, with their saddles and descents, in our DFT code, 37 runs (173 atoms): 150 to 3,903 s each on 8 vCPUs (AMD EPYC, Intel Xeon).", "r²SCAN saddle search and single point, in our DFT code, 3 runs (173 atoms): 233 to 380 s each on 8 vCPUs (AMD EPYC).", "single points in HSE06, DD-PBE0, HISS, with the search for lower states, in our DFT code, 6 runs (173 atoms): 40 to 103 s each on one H200.", "HSE06 saddle search and single point, in our DFT code, 3 runs (173 atoms): 27 to 34 s each on one H200.", "r²SCAN relaxation and single point, in our DFT code, 3 runs (173 atoms): 183 to 222 s each on 8 vCPUs (AMD EPYC).", "HSE06 relaxation and single point, in our DFT code, 3 runs (173 atoms): 22 to 32 s each on one H200.", "the whole cell's rough r²SCAN force constants, by finite differences, in our DFT code, 3 runs (173 atoms): 193 to 228 s each on one H200.", "the whole cell's rough r²SCAN force constants, by finite differences, in our DFT code (173 atoms): 244 s on one H100."]}